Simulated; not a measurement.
{"material": "Fm-3m HfN(100) on Pmc2₁ InGaN₂(010) [wurtzite (10-10)]", "family": "metals on semiconductors and insulators", "design": {"substrate": "InGaN2", "film": "HfN", "fit": 1}, "method": "One abrupt interface between two stoichiometric slabs in vacuum, at 0 K, with the film strained to the substrate. Indices are on the axes of each space group's standard setting. Each crystal was relaxed beforehand in r²SCAN+rVV10 in VASP. The learned potential PET-MAD ranked its faces and endings, and with D3 chose the arrangement, and but for magnetic metals and some other magnets set the film's thinning and inner displacements and each slab's far face, which DFT holds as they are. r²SCAN+rVV10 in our DFT code (PAW, 480 eV, dipole correction) relaxed up to 6 Å on each side of the interface, and the same atoms of each slab alone, for up to three pairs of endings. The values are those of the pair with the highest work of separation less the cost of its two cuts, which is the potential's less what the bare slabs gain in DFT. Band edges are those of the unstrained bulk crystals in HSE06, plus any spin–orbit shift from r²SCAN in VASP, lined up by the atoms' potentials in each slab's middle, and followed to the interface along any field there.", "check_against_measurements": {"summary": "The barriers were compared with published measurements on 249 pairs, whatever face was measured and with a pair's two barriers related by its measured gap, and were 0.45 eV off for electrons and 0.53 for holes (root mean square), with the largest misses on wide gaps. Their differences between two substrates under one metal beat predicting none, though for electrons only narrowly without the gaps of over 5 eV, but those between two metals on one substrate didn't: they were 0.44 eV off against 0.38, though 70% of those measured at 0.2 eV or more had the right sign. The works were compared with those of 62 pairs, mostly from liquid drops on ceramics or glass and then raised by 28% (the median by which the solid metals' calculated surface energies exceed their liquids' measured surface tensions), and were 0.76 J/m² too high on average, most of all on nitrides, SiC and diamond, and their differences were worse than predicting none (1.04 against 0.54 J/m²). The dipole is unchecked. Where two metals' barriers were calculated to differ by 0.65 eV or more, the measured difference was typically a third of that, so a ranking of metals is the calculation's, and may not hold in real contacts. The 25 electron barriers that were calculated at 0.6 eV or less, with 1.5 eV or more for holes, were 0.5 eV too low on average. About a fifth of the library was added after this comparison: most of its magnets, ordered alloys and semimetals, every crystal of over 24 atoms, and those with Pr, Nd or a noble gas. Eleven electron barriers with those metals, seven of them Cr's, were then 0.77 eV off, or 0.43 without Cr on BN, which was 2.2 eV too low. Three more were stopped unfinished.", "properties": {"electron barrier": {"bar": "missed, with an error in a change of substrate of 0.63 eV, against a bar of 0.40 and 1.31 for predicting no change", "least_change_taken_as_resolved": "0.65 eV"}, "hole barrier": {"bar": "missed, with an error in a change of substrate of 0.80 eV, against a bar of 0.40 and 1.71 for predicting no change", "least_change_taken_as_resolved": "0.8 eV"}}, "failed": {"a barrier's change between two metals on one substrate": "an error of 0.44 eV, against a bar of 0.40 and 0.38 for predicting no change", "work of separation": "an error in a change of 1.04 J/m², against a bar of 0.45 and 0.54 for predicting no change"}}, "known_limit": "Against measurements of liquid metals on crystals with a gap, this method's works of separation did worse than predicting no change. They are those of ideal, clean faces, and can be many times the measured ones, above all on diamond, SiC and nitrides.", "warnings": ["Under this face, InGaN₂'s ordered cell has planes with unlike shares of In and Ga, where a random alloy's are alike. So its bare levels and the values belong to this ordering and ending, and needn't be the alloy's.", "InGaN₂ is a small ordered cell, which stands for a crystal whose mixed atoms are usually disordered. Its gap and band edges may differ from a random one's by a few tenths of an eV.", "Nothing tests how far the two crystals would react in time, or whether this interface could be grown. Other faces, endings or oxygen contents can give very different values."], "caution": "Some of these results are doubtful; see the notes after them.", "substrate": {"formula": "InGaN2", "space_group": "Pmc2_1", "lattice_lengths_A": [3.341, 5.848, 5.45], "face": "(010)", "cells_in_the_ending": 1, "outer_planes_before_relaxing": "InN, GaN at 1.0 Å, GaN at 2.8 Å", "on_the_relaxed_bare_face": "each element's outermost atom lies at a depth of 0.0 Å for N, 0.2 Å for In and 0.8 Å for Ga", "hse06_gap_eV": 1.59, "r2scan_rvv10_gap_without_spin_orbit_coupling_eV": 0.82, "spin_orbit_coupling_included": true, "bare_ionisation_energy_eV": 5.82, "bare_electron_affinity_eV": 4.23}, "film": {"formula": "HfN", "space_group": "Fm-3m", "lattice_lengths_A": [4.514, 4.514, 4.514], "face": "(100)", "cells_in_the_ending": 1, "outer_planes_before_relaxing": "HfN, HfN at 2.3 Å", "on_the_relaxed_bare_face": "each element's outermost atom lies at a depth of 0.0 Å for N and 0.2 Å for Hf", "note": "The lattice lengths are the unstrained crystal's, and the bare levels the strained film's.", "bare_work_function_eV": 2.29}, "fit": "5 cells of HfN(100) on 3 of InGaN₂(010), with [011] along [100], in 54.6 Å² and 156 atoms; the film is strained by +4.7% and +2.4% in the plane and −1.0% along its normal", "values": {"electron_barrier_eV": -0.11, "hole_barrier_eV": 1.7, "work_of_separation_J_per_m2": 2.43, "shortest_distance_across_A": 2.07, "interface_dipole_eV": -1.83}, "standard_errors": {"work_of_separation_J_per_m2": 0.02, "electron_barrier_eV": 0.21, "hole_barrier_eV": 0.21, "interface_dipole_eV": 0.36, "shortest_distance_across_A": 0.02}, "definitions": {"electron_barrier_eV": "The substrate's conduction edge less the Fermi level.", "hole_barrier_eV": "The Fermi level less the substrate's valence edge.", "work_of_separation_J_per_m2": "The energy to part the interface into two relaxed slabs, with the film still strained.", "shortest_distance_across_A": "The shortest distance between an atom of the substrate and one of the film.", "interface_dipole_eV": "How far joining raises the film's levels against the substrate's, from where a common vacuum level puts them.", "standard_errors": "Rough allowances for tied endings, a field in a slab, charge in r²SCAN's bands or a semimetal's gap on the k-mesh. They aren't statistical, and leave out the method's own error."}, "search": ["the learned potential PET-MAD, with D3's dispersion, relaxed 32 placings of 2 pairs of endings, and has a work of separation of 2.29 J/m² for this one", "InGaN₂ ends, before relaxing and in one cell of its face, in InN, GaN at 1.0 Å, GaN at 2.8 Å", "HfN ends, before relaxing and in one cell of its face, in HfN, HfN at 2.3 Å", "InGaN₂'s indices are on its ordered cell's axes, and its (010) is the (10-10) face of its parent wurtzite"], "other_endings": ["in the same DFT with InGaN₂ ending in GaN, InN at 1.0 Å, which ranks 0.01 J/m² behind: electron barrier −0.25 eV, hole barrier 1.84 eV, dipole −2.44 eV and work of separation 2.48 J/m², with a bare ionisation energy of 6.57 eV for InGaN₂ and Hf–N nearest across (its joined cell's furthest atom, of N, moved 1.35 Å; less sure, for charge in r²SCAN's own bands, a negative barrier and a rearranged joined cell)", "another pair of endings ties with the first, in this ranking or in the potential's alone, so its values could have come first"], "bonding": "shortest distance across 2.07 Å (Hf–N, the film's atom first); contacts within 1.17 times their covalent radii and 0.7 Å of both atoms' shortest: Hf–N 5.5 per nm² at 2.07–2.19 Å, Hf–In 3.7 per nm² at 2.81 Å", "structure": {"cell_A": [[3.341, 0.0, 0.0], [0.0, 16.349, 0.0], [0.0, 0.0, 50.4]], "symbols": "In N Ga N N Ga N In In N Ga N N Ga N In In N Ga N N Ga N In In N Ga N N Ga N In In N Ga N N Ga N In In N Ga N N Ga N In In N Ga N N Ga N In In N Ga N N Ga N In In N Ga N N Ga N In In N Ga N N Ga N In In N Ga N N Ga N In In N Ga N N Ga N In Hf N Hf N Hf N Hf N Hf N Hf N Hf N Hf N Hf N Hf N Hf N Hf N Hf N Hf N Hf N Hf N Hf N Hf N Hf N Hf N Hf N Hf N Hf N Hf N Hf N Hf N Hf N Hf N Hf N Hf N", "substrate_atoms": 96, "positions_from_the_learned_potential_A": [[3.34, 5.25, 7.85], [0.0, 3.22, 7.63], [1.67, 2.71, 8.46], [1.67, 0.78, 8.67], [1.67, 3.5, 10.32], [1.67, 5.43, 10.49], [0.0, 0.57, 11.34], [0.0, 2.74, 11.39], [0.0, 5.45, 13.42], [0.0, 3.28, 13.49], [1.67, 2.72, 14.4], [1.67, 0.77, 14.5], [1.67, 3.5, 16.18], [1.67, 5.44, 16.27], [0.0, 0.55, 17.18], [0.0, 2.72, 17.25], [0.0, 5.45, 19.27], [0.0, 3.28, 19.34], [1.67, 2.72, 20.25], [1.67, 0.77, 20.35], [1.67, 3.5, 22.02], [1.67, 5.44, 22.12], [0.0, 0.55, 23.03], [0.0, 2.72, 23.1], [3.34, 5.48, 25.14], [0.0, 3.28, 25.15], [1.67, 2.74, 26.05], [1.67, 0.8, 26.36], [1.67, 3.66, 27.7], [1.67, 5.54, 28.01], [0.0, 16.1, 29.24], [0.0, 3.02, 28.87], [3.34, 10.7, 7.85], [0.0, 8.67, 7.63], [1.67, 8.16, 8.46], [1.67, 6.23, 8.67], [1.67, 8.95, 10.32], [1.67, 10.88, 10.49], [0.0, 6.02, 11.34], [0.0, 8.19, 11.39], [0.0, 10.9, 13.42], [0.0, 8.73, 13.49], [1.67, 8.17, 14.4], [1.67, 6.22, 14.5], [1.67, 8.95, 16.18], [1.67, 10.89, 16.27], [0.0, 6.0, 17.18], [0.0, 8.17, 17.25], [0.0, 10.9, 19.27], [0.0, 8.73, 19.34], [1.67, 8.17, 20.25], [1.67, 6.22, 20.35], [1.67, 8.95, 22.02], [1.67, 10.89, 22.12], [0.0, 6.0, 23.03], [0.0, 8.17, 23.1], [3.34, 10.9, 25.13], [0.0, 8.75, 25.16], [1.67, 8.24, 26.05], [1.67, 6.31, 26.24], [1.67, 9.08, 27.78], [1.67, 11.01, 28.08], [0.0, 5.9, 29.09], [3.34, 8.35, 28.94], [3.34, 16.15, 7.85], [0.0, 14.12, 7.63], [1.67, 13.61, 8.46], [1.67, 11.68, 8.67], [1.67, 14.4, 10.32], [1.67, 16.33, 10.49], [0.0, 11.47, 11.34], [0.0, 13.64, 11.39], [0.0, 16.35, 13.42], [0.0, 14.18, 13.49], [1.67, 13.62, 14.4], [1.67, 11.67, 14.5], [1.67, 14.4, 16.18], [1.67, 16.34, 16.27], [0.0, 11.45, 17.18], [0.0, 13.62, 17.25], [0.0, 16.35, 19.27], [0.0, 14.18, 19.34], [1.67, 13.62, 20.25], [1.67, 11.67, 20.35], [1.67, 14.4, 22.02], [1.67, 16.34, 22.12], [0.0, 11.45, 23.03], [0.0, 13.62, 23.1], [0.0, 0.04, 25.17], [0.0, 14.21, 25.12], [1.67, 13.6, 25.94], [1.67, 11.68, 26.24], [1.67, 14.38, 27.64], [1.67, 16.25, 28.1], [3.34, 11.66, 29.13], [0.0, 13.78, 28.69], [1.68, 10.6, 42.6], [0.01, 12.24, 42.77], [0.0, 12.24, 40.47], [1.68, 10.6, 40.5], [1.67, 10.6, 38.24], [0.0, 12.24, 38.24], [3.34, 12.25, 35.99], [1.67, 10.62, 36.03], [1.67, 10.64, 33.8], [0.0, 12.25, 33.65], [3.34, 12.07, 31.26], [1.67, 10.54, 31.58], [1.68, 7.33, 42.6], [0.01, 8.97, 42.77], [0.0, 8.97, 40.47], [1.68, 7.33, 40.5], [1.67, 7.33, 38.24], [0.0, 8.97, 38.24], [0.0, 8.98, 36.03], [1.67, 7.33, 36.04], [1.67, 7.28, 33.81], [0.0, 8.94, 33.82], [3.34, 8.97, 31.7], [1.68, 7.26, 31.65], [1.68, 4.06, 42.6], [0.01, 5.7, 42.77], [0.0, 5.7, 40.47], [1.68, 4.06, 40.5], [1.67, 4.06, 38.24], [0.0, 5.7, 38.24], [3.34, 5.69, 36.04], [1.67, 4.06, 36.02], [1.67, 4.12, 33.77], [0.0, 5.69, 33.76], [0.01, 5.75, 31.18], [1.67, 4.14, 31.6], [1.68, 0.79, 42.6], [0.01, 2.43, 42.77], [0.0, 2.43, 40.47], [1.68, 0.79, 40.5], [1.67, 0.79, 38.24], [0.0, 2.43, 38.24], [0.0, 2.42, 36.02], [1.67, 0.78, 36.02], [1.67, 0.76, 33.79], [0.0, 2.45, 33.78], [3.33, 2.43, 31.63], [1.67, 0.86, 31.61], [1.68, 13.87, 42.6], [0.01, 15.51, 42.77], [0.0, 15.51, 40.47], [1.68, 13.87, 40.5], [1.67, 13.87, 38.24], [0.0, 15.51, 38.24], [0.0, 15.49, 36.0], [1.67, 13.87, 35.95], [1.67, 13.87, 33.64], [0.0, 15.49, 33.67], [0.01, 15.63, 31.25], [1.67, 13.86, 31.4]], "relaxed_positions_A": [[3.34, 5.25, 7.85], [0.0, 3.22, 7.63], [1.67, 2.71, 8.46], [1.67, 0.78, 8.67], [1.67, 3.5, 10.32], [1.67, 5.43, 10.49], [0.0, 0.57, 11.34], [0.0, 2.74, 11.39], [0.0, 5.45, 13.42], [0.0, 3.28, 13.49], [1.67, 2.72, 14.4], [1.67, 0.77, 14.5], [1.67, 3.5, 16.18], [1.67, 5.44, 16.27], [0.0, 0.55, 17.18], [0.0, 2.72, 17.25], [0.0, 5.45, 19.27], [0.0, 3.28, 19.34], [1.67, 2.72, 20.25], [1.67, 0.77, 20.35], [1.67, 3.5, 22.02], [1.67, 5.44, 22.12], [0.0, 0.55, 23.03], [0.0, 2.72, 23.1], [3.34, 5.48, 25.16], [0.0, 3.28, 25.15], [1.67, 2.75, 26.05], [1.67, 0.81, 26.37], [1.67, 3.65, 27.71], [1.67, 5.53, 28.02], [0.0, 16.09, 29.25], [0.0, 3.0, 28.86], [3.34, 10.7, 7.85], [0.0, 8.67, 7.63], [1.67, 8.16, 8.46], [1.67, 6.23, 8.67], [1.67, 8.95, 10.32], [1.67, 10.88, 10.49], [0.0, 6.02, 11.34], [0.0, 8.19, 11.39], [0.0, 10.9, 13.42], [0.0, 8.73, 13.49], [1.67, 8.17, 14.4], [1.67, 6.22, 14.5], [1.67, 8.95, 16.18], [1.67, 10.89, 16.27], [0.0, 6.0, 17.18], [0.0, 8.17, 17.25], [0.0, 10.9, 19.27], [0.0, 8.73, 19.34], [1.67, 8.17, 20.25], [1.67, 6.22, 20.35], [1.67, 8.95, 22.02], [1.67, 10.89, 22.12], [0.0, 6.0, 23.03], [0.0, 8.17, 23.1], [3.34, 10.9, 25.15], [0.0, 8.75, 25.15], [1.67, 8.25, 26.06], [1.67, 6.31, 26.24], [1.67, 9.08, 27.79], [1.67, 11.0, 28.11], [0.0, 5.91, 29.1], [3.34, 8.31, 28.94], [3.34, 16.15, 7.85], [0.0, 14.12, 7.63], [1.67, 13.61, 8.46], [1.67, 11.68, 8.67], [1.67, 14.4, 10.32], [1.67, 16.33, 10.49], [0.0, 11.47, 11.34], [0.0, 13.64, 11.39], [0.0, 16.35, 13.42], [0.0, 14.18, 13.49], [1.67, 13.62, 14.4], [1.67, 11.67, 14.5], [1.67, 14.4, 16.18], [1.67, 16.34, 16.27], [0.0, 11.45, 17.18], [0.0, 13.62, 17.25], [0.0, 16.35, 19.27], [0.0, 14.18, 19.34], [1.67, 13.62, 20.25], [1.67, 11.67, 20.35], [1.67, 14.4, 22.02], [1.67, 16.34, 22.12], [0.0, 11.45, 23.03], [0.0, 13.62, 23.1], [0.0, 0.03, 25.19], [0.0, 14.21, 25.12], [1.67, 13.59, 25.94], [1.67, 11.69, 26.25], [1.67, 14.38, 27.64], [1.67, 16.25, 28.12], [3.34, 11.66, 29.16], [0.0, 13.78, 28.69], [1.68, 10.61, 42.59], [0.01, 12.24, 42.76], [0.0, 12.24, 40.46], [1.68, 10.61, 40.48], [1.67, 10.61, 38.23], [0.0, 12.24, 38.23], [3.34, 12.23, 35.96], [1.67, 10.62, 36.05], [1.67, 10.66, 33.82], [0.0, 12.26, 33.64], [3.34, 12.11, 31.3], [1.67, 10.57, 31.6], [1.68, 7.34, 42.59], [0.01, 8.97, 42.76], [0.0, 8.97, 40.46], [1.68, 7.34, 40.48], [1.67, 7.34, 38.23], [0.0, 8.97, 38.23], [0.0, 9.0, 36.0], [1.67, 7.33, 36.04], [1.67, 7.29, 33.8], [0.0, 8.95, 33.78], [3.34, 9.01, 31.66], [1.67, 7.26, 31.66], [1.68, 4.07, 42.59], [0.01, 5.7, 42.76], [0.0, 5.7, 40.46], [1.68, 4.07, 40.48], [1.67, 4.07, 38.23], [0.0, 5.7, 38.23], [3.34, 5.69, 36.02], [1.67, 4.08, 36.02], [1.67, 4.13, 33.78], [0.0, 5.71, 33.76], [0.0, 5.76, 31.2], [1.67, 4.15, 31.6], [1.68, 0.8, 42.59], [0.01, 2.43, 42.76], [0.0, 2.43, 40.46], [1.68, 0.8, 40.48], [1.67, 0.8, 38.23], [0.0, 2.43, 38.23], [0.0, 2.42, 35.99], [1.67, 0.79, 36.04], [1.67, 0.76, 33.81], [0.0, 2.46, 33.75], [3.34, 2.42, 31.61], [1.67, 0.84, 31.62], [1.68, 13.88, 42.59], [0.01, 15.51, 42.76], [0.0, 15.51, 40.46], [1.68, 13.88, 40.48], [1.67, 13.88, 38.23], [0.0, 15.51, 38.23], [0.0, 15.52, 35.97], [1.67, 13.88, 35.98], [1.67, 13.88, 33.69], [0.0, 15.5, 33.67], [0.0, 15.63, 31.28], [1.67, 13.86, 31.44]], "largest_force_eV_per_A": 0.043}, "notes_on_the_results": {"warnings": ["The Fermi level has reached r²SCAN's own conduction band, whose carriers hold it back, so the barriers are less sure. The edges are read just behind the relaxed atoms.", "A negative barrier's size isn't reliable, since the edges were corrected after the charge had settled, and the k-mesh misses the band's extremum. It means that there is little or no barrier, and that the other is about the gap."]}, "run_times": ["structure search with the learned potential PET-MAD and D3 (156 atoms): 328 s on 16 vCPUs (AMD EPYC).", "r²SCAN+rVV10 potentials and edges of a bulk crystal in our DFT code (8 atoms): 4 s on 16 vCPUs (AMD EPYC).", "HSE06 band edges of a bulk crystal in our DFT code (8 atoms): 22 s on 16 vCPUs (AMD EPYC).", "r²SCAN+rVV10 relaxation of a slab in our DFT code, 5 runs (60 to 156 atoms): 218 to 1,001 s each on 16 vCPUs (AMD EPYC, Intel Xeon).", "r²SCAN+rVV10 single point of a slab in our DFT code, 5 runs (60 to 156 atoms): 146 to 443 s each on 16 vCPUs (Intel Xeon)."]}